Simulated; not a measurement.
{"material": "F-43m CdTe(110) on Pnma LaInO₃(100)", "family": "junctions of semiconductors and insulators", "design": {"substrate": "LaInO3", "film": "CdTe", "fit": 1}, "method": "One abrupt interface between two stoichiometric slabs in vacuum, at 0 K, with the film strained to the substrate. Indices are on the axes of each space group's standard setting. Each crystal was relaxed beforehand in r²SCAN+rVV10 in VASP. The learned potential PET-MAD ranked its faces and endings, and with D3 chose the arrangement, and but for magnetic metals and some other magnets set the film's thinning and inner displacements and each slab's far face, which DFT holds as they are. r²SCAN+rVV10 in our DFT code (PAW, 480 eV, dipole correction) relaxed up to 6 Å on each side of the interface, and the same atoms of each slab alone, for up to three pairs of endings. The values are those of the pair with the highest work of separation less the cost of its two cuts, which is the potential's less what the bare slabs gain in DFT. Band edges are those of the unstrained bulk crystals in HSE06, plus any spin–orbit shift from r²SCAN in VASP, lined up by the atoms' potentials in each slab's middle, and followed to the interface along any field there.", "check_against_measurements": {"summary": "The valence offsets were compared with published measurements on 103 pairs, whatever face was measured, and the conduction offsets on 40, many of them derived from measured gaps. They were 0.91 and 0.93 eV off (root mean square). Half of the valence offsets were within 0.38 eV, but 19 missed by over 1 eV, and the worst by 3.9 eV. Sorted afterwards, those with a face that is said to be made neutral by a partly filled plane, or with a warning of a field, did no better than predicting no change, and those with a gap of over 6 eV were about 1.2 eV off. The work and the dipole are unchecked. About a fifth of the library was added after this comparison: most of its magnets, ordered alloys and semimetals, every crystal of over 24 atoms, and those with Pr, Nd or a noble gas.", "properties": {"valence offset": {"bar": "missed, with a mean error in a change of 0.92 eV, against a bar of 0.35 and 1.76 for predicting no change", "least_change_taken_as_resolved": "0.95 eV"}, "conduction offset": {"bar": "missed, with a mean error in a change of 0.70 eV, against a bar of 0.35 and 1.42 for predicting no change", "least_change_taken_as_resolved": "0.95 eV"}}}, "known_limit": "Our DFT code often warns that a k-mesh, which is shifted off Γ, lacks the crystal's symmetry. For 107 bulk crystals with that warning, the HSE06 gaps were within 0.1 eV of VASP's. Its effect on the slabs is untested.", "warnings": ["Nothing tests how far the two crystals would react in time, or whether this interface could be grown. Other faces, endings or oxygen contents can give very different values."], "substrate": {"formula": "LaInO3", "space_group": "Pnma", "lattice_lengths_A": [5.941, 8.227, 5.723], "face": "(100)", "cells_in_the_ending": 1, "outer_planes_before_relaxing": "O₂, LaO at 0.9 Å, In₂O at 1.3 Å, La at 1.5 Å", "on_the_relaxed_bare_face": "each element's outermost atom lies at a depth of 0.0 Å for O, 0.7 Å for La and 0.9 Å for In", "hse06_gap_eV": 4.35, "r2scan_rvv10_gap_without_spin_orbit_coupling_eV": 3.51, "spin_orbit_coupling_included": true, "bare_ionisation_energy_eV": 6.87, "bare_electron_affinity_eV": 2.52}, "film": {"formula": "CdTe", "space_group": "F-43m", "lattice_lengths_A": [6.527, 6.527, 6.527], "face": "(110)", "cells_in_the_ending": 1, "outer_planes_before_relaxing": "CdTe, CdTe at 2.3 Å", "on_the_relaxed_bare_face": "each element's outermost atom lies at a depth of 0.0 Å for Te and 0.8 Å for Cd", "note": "The lattice lengths are the unstrained crystal's, and the bare levels the strained film's.", "hse06_gap_eV": 1.29, "r2scan_rvv10_gap_without_spin_orbit_coupling_eV": 1.17, "spin_orbit_coupling_included": true, "bare_ionisation_energy_eV": 5.47, "bare_electron_affinity_eV": 4.18}, "fit": "3 cells of CdTe(110) on 2 of LaInO₃(100), with [1-1-2] along [010], in 94.2 Å² and 200 atoms; the film is strained by +2.9% and +1.3% in the plane and −1.8% along its normal", "values": {"valence_offset_eV": 1.99, "conduction_offset_eV": -1.07, "work_of_separation_J_per_m2": 0.55, "shortest_distance_across_A": 2.17, "interface_dipole_eV": 0.6, "alignment": "straddling (type I), with the lower conduction edge in CdTe and the higher valence edge in CdTe"}, "standard_errors": {}, "definitions": {"valence_offset_eV": "The film's valence edge less the substrate's.", "conduction_offset_eV": "The film's conduction edge less the substrate's.", "work_of_separation_J_per_m2": "The energy to part the interface into two relaxed slabs, with the film still strained.", "shortest_distance_across_A": "The shortest distance between an atom of the substrate and one of the film.", "interface_dipole_eV": "How far joining raises the film's levels against the substrate's, from where a common vacuum level puts them."}, "search": ["the learned potential PET-MAD, with D3's dispersion, relaxed 32 placings, and has a work of separation of 0.57 J/m² for this one", "LaInO₃ ends, before relaxing and in one cell of its face, in O₂, LaO at 0.9 Å, In₂O at 1.3 Å, La at 1.5 Å", "CdTe ends, before relaxing and in one cell of its face, in CdTe, CdTe at 2.3 Å"], "other_endings": [], "bonding": "shortest distance across 2.17 Å (Cd–O, the film's atom first); contacts within 1.17 times their covalent radii and 0.7 Å of both atoms' shortest: Cd–O 3.2 per nm² at 2.17–2.36 Å, Te–In 1.1 per nm² at 3.01 Å, Te–La 2.1 per nm² at 3.36–3.45 Å", "structure": {"cell_A": [[0.0, 8.227, 0.0], [-11.447, 0.0, 0.0], [0.0, 0.0, 56.0]], "symbols": "O O La O In In O La O O O O La O In In O La O O O O La O In In O La O O O O La O In In O La O O O O La O In In O La O O O O La O In In O La O O O O La O In In O La O O O O La O In In O La O O O O La O In In O La O O O O La O In In O La O O O O La O In In O La O O O O La O In In O La O O O O La O In In O La O O O O La O In In O La O O Cd Te Cd Te Cd Te Cd Te Cd Te Cd Te Cd Te Cd Te Cd Te Cd Te Cd Te Cd Te Cd Te Cd Te Cd Te Cd Te Cd Te Cd Te Cd Te Cd Te Cd Te Cd Te Cd Te Cd Te Cd Te Cd Te Cd Te Cd Te Cd Te Cd Te", "substrate_atoms": 140, "positions_from_the_learned_potential_A": [[-1.95, 3.97, 6.94], [-1.94, 0.14, 6.94], [-2.71, 6.17, 7.6], [-5.07, 2.06, 7.53], [-5.81, 0.11, 7.88], [-5.81, 4.0, 7.88], [-0.41, 6.17, 7.98], [-2.79, 2.06, 8.01], [-4.03, 4.6, 8.95], [-4.03, 7.74, 8.95], [-1.07, 3.68, 9.73], [-1.06, 0.43, 9.74], [-5.6, 6.17, 10.43], [-3.51, 2.06, 10.47], [-2.88, 0.02, 10.77], [-2.88, 4.09, 10.77], [-2.26, 6.17, 10.94], [-0.09, 2.06, 11.14], [-4.6, 4.61, 11.97], [-4.6, 7.73, 11.97], [-1.74, 3.62, 12.58], [-1.74, 0.5, 12.58], [-2.95, 6.17, 13.44], [-5.07, 2.06, 13.49], [-5.72, 0.0, 13.76], [-5.72, 4.11, 13.76], [-0.65, 6.17, 14.03], [-2.77, 2.06, 14.08], [-3.98, 4.61, 14.94], [-3.98, 7.73, 14.94], [-1.12, 3.62, 15.55], [-1.12, 0.5, 15.55], [-5.63, 6.17, 16.41], [-3.52, 2.06, 16.46], [-2.86, 0.0, 16.73], [-2.86, 4.11, 16.73], [-2.21, 6.17, 17.0], [-0.09, 2.06, 17.05], [-4.6, 4.61, 17.91], [-4.6, 7.73, 17.91], [-1.74, 3.62, 18.52], [-1.74, 0.5, 18.52], [-2.95, 6.17, 19.38], [-5.07, 2.06, 19.43], [-5.72, 0.0, 19.7], [-5.72, 4.11, 19.7], [-0.65, 6.17, 19.97], [-2.77, 2.06, 20.02], [-3.98, 4.61, 20.88], [-3.98, 7.73, 20.88], [-1.14, 3.6, 21.46], [-1.15, 0.48, 21.46], [-5.67, 6.13, 22.35], [-3.44, 2.04, 22.5], [-2.85, 8.19, 22.67], [-2.84, 4.14, 22.67], [-2.18, 6.16, 22.99], [-0.12, 2.02, 22.99], [-4.66, 4.51, 23.75], [-4.58, 7.66, 23.77], [-1.64, 3.66, 24.45], [-1.76, 0.41, 24.55], [-2.96, 6.18, 25.39], [-5.19, 2.01, 25.29], [-5.69, 8.12, 25.49], [-5.64, 4.16, 25.7], [-0.63, 6.12, 26.23], [-2.95, 2.14, 25.81], [-3.64, 4.32, 26.43], [-4.0, 8.0, 26.66], [-7.67, 3.97, 6.94], [-7.67, 0.14, 6.94], [-8.44, 6.17, 7.6], [-10.79, 2.06, 7.53], [-0.09, 0.11, 7.88], [-0.09, 4.0, 7.88], [-6.13, 6.17, 7.98], [-8.52, 2.06, 8.01], [-9.75, 4.6, 8.95], [-9.75, 7.74, 8.95], [-6.79, 3.68, 9.73], [-6.79, 0.43, 9.74], [-11.32, 6.17, 10.43], [-9.23, 2.06, 10.47], [-8.61, 0.02, 10.77], [-8.61, 4.09, 10.77], [-7.98, 6.17, 10.94], [-5.81, 2.06, 11.14], [-10.33, 4.61, 11.97], [-10.33, 7.73, 11.97], [-7.46, 3.62, 12.58], [-7.46, 0.5, 12.58], [-8.67, 6.17, 13.44], [-10.79, 2.06, 13.49], [0.0, 0.0, 13.76], [0.0, 4.11, 13.76], [-6.38, 6.17, 14.03], [-8.5, 2.06, 14.08], [-9.71, 4.61, 14.94], [-9.71, 7.73, 14.94], [-6.84, 3.62, 15.55], [-6.84, 0.5, 15.55], [-11.36, 6.17, 16.41], [-9.24, 2.06, 16.46], [-8.59, 0.0, 16.73], [-8.59, 4.11, 16.73], [-7.93, 6.17, 17.0], [-5.81, 2.06, 17.05], [-10.33, 4.61, 17.91], [-10.33, 7.73, 17.91], [-7.46, 3.62, 18.52], [-7.46, 0.5, 18.52], [-8.67, 6.17, 19.38], [-10.79, 2.06, 19.43], [0.0, 0.0, 19.7], [0.0, 4.11, 19.7], [-6.38, 6.17, 19.97], [-8.5, 2.06, 20.02], [-9.71, 4.61, 20.88], [-9.71, 7.73, 20.88], [-6.87, 3.66, 21.47], [-6.89, 0.53, 21.45], [-11.34, 6.17, 22.31], [-9.22, 2.08, 22.5], [-8.6, 8.22, 22.68], [-8.58, 4.14, 22.7], [-7.97, 6.19, 22.98], [-5.83, 2.11, 22.98], [-10.29, 4.7, 23.88], [-10.49, 7.86, 23.68], [-7.41, 3.63, 24.5], [-7.39, 0.5, 24.4], [-8.64, 6.13, 25.47], [-10.98, 2.08, 25.35], [-11.42, 8.17, 25.62], [-11.36, 4.17, 25.63], [-6.37, 6.15, 25.79], [-8.66, 2.01, 25.82], [-9.53, 4.11, 26.69], [-9.49, 8.13, 26.31], [-0.58, 2.56, 48.28], [-9.37, 2.23, 49.06], [-0.87, 6.24, 46.71], [-1.84, 0.72, 46.61], [-0.86, 2.17, 44.37], [-9.46, 2.13, 44.37], [-8.49, 3.54, 42.11], [-1.83, 0.75, 42.11], [-0.86, 2.17, 39.84], [-9.46, 2.13, 39.84], [-0.86, 6.28, 37.58], [-1.83, 0.75, 37.57], [-0.86, 2.17, 35.31], [-9.46, 2.13, 35.31], [-0.86, 6.28, 33.04], [-1.83, 0.75, 33.04], [-0.89, 2.32, 30.9], [-9.53, 2.13, 30.89], [-0.49, 6.4, 28.57], [-1.45, 0.91, 28.5], [-4.4, 5.3, 48.28], [-1.74, 4.97, 49.06], [-4.69, 0.76, 46.71], [-5.65, 3.46, 46.61], [-4.68, 4.91, 44.37], [-1.83, 4.87, 44.37], [-0.86, 6.28, 42.11], [-5.64, 3.5, 42.11], [-4.68, 4.91, 39.84], [-1.83, 4.87, 39.84], [-4.68, 0.8, 37.58], [-5.64, 3.5, 37.57], [-4.68, 4.91, 35.31], [-1.83, 4.87, 35.31], [-4.68, 0.8, 33.04], [-5.64, 3.5, 33.04], [-4.8, 4.63, 30.55], [-1.9, 4.95, 30.6], [-4.29, 0.49, 28.71], [-6.04, 3.02, 28.45], [-8.22, 8.05, 48.28], [-5.56, 7.72, 49.06], [-8.5, 3.5, 46.71], [-9.47, 6.2, 46.61], [-8.49, 7.65, 44.37], [-5.64, 7.61, 44.37], [-4.68, 0.8, 42.11], [-9.46, 6.24, 42.11], [-8.49, 7.65, 39.84], [-5.64, 7.61, 39.84], [-8.49, 3.54, 37.58], [-9.46, 6.24, 37.57], [-8.49, 7.65, 35.31], [-5.64, 7.61, 35.31], [-8.49, 3.54, 33.04], [-9.46, 6.24, 33.04], [-8.31, 7.82, 31.03], [-5.51, 7.44, 30.82], [-8.78, 3.86, 28.87], [-9.18, 6.51, 28.81]], "relaxed_positions_A": [[-1.95, 3.97, 6.94], [-1.94, 0.14, 6.94], [-2.71, 6.17, 7.6], [-5.07, 2.06, 7.53], [-5.81, 0.11, 7.88], [-5.81, 4.0, 7.88], [-0.41, 6.17, 7.98], [-2.79, 2.06, 8.01], [-4.03, 4.6, 8.95], [-4.03, 7.74, 8.95], [-1.07, 3.68, 9.73], [-1.06, 0.43, 9.74], [-5.6, 6.17, 10.43], [-3.51, 2.06, 10.47], [-2.88, 0.02, 10.77], [-2.88, 4.09, 10.77], [-2.26, 6.17, 10.94], [-0.09, 2.06, 11.14], [-4.6, 4.61, 11.97], [-4.6, 7.73, 11.97], [-1.74, 3.62, 12.58], [-1.74, 0.5, 12.58], [-2.95, 6.17, 13.44], [-5.07, 2.06, 13.49], [-5.72, 0.0, 13.76], [-5.72, 4.11, 13.76], [-0.65, 6.17, 14.03], [-2.77, 2.06, 14.08], [-3.98, 4.61, 14.94], [-3.98, 7.73, 14.94], [-1.12, 3.62, 15.55], [-1.12, 0.5, 15.55], [-5.63, 6.17, 16.41], [-3.52, 2.06, 16.46], [-2.86, 0.0, 16.73], [-2.86, 4.11, 16.73], [-2.21, 6.17, 17.0], [-0.09, 2.06, 17.05], [-4.6, 4.61, 17.91], [-4.6, 7.73, 17.91], [-1.74, 3.62, 18.52], [-1.74, 0.5, 18.52], [-2.95, 6.17, 19.38], [-5.07, 2.06, 19.43], [-5.72, 0.0, 19.7], [-5.72, 4.11, 19.7], [-0.65, 6.17, 19.97], [-2.77, 2.06, 20.02], [-3.98, 4.61, 20.88], [-3.98, 7.73, 20.88], [-1.13, 3.62, 21.47], [-1.16, 0.49, 21.46], [-5.67, 6.13, 22.35], [-3.43, 2.05, 22.53], [-2.84, 8.18, 22.67], [-2.84, 4.14, 22.68], [-2.17, 6.16, 23.0], [-0.12, 2.02, 22.97], [-4.64, 4.53, 23.77], [-4.58, 7.67, 23.77], [-1.64, 3.67, 24.45], [-1.76, 0.41, 24.55], [-2.96, 6.17, 25.4], [-5.21, 2.0, 25.3], [-5.69, 8.12, 25.49], [-5.64, 4.15, 25.72], [-0.63, 6.13, 26.25], [-2.95, 2.14, 25.76], [-3.63, 4.31, 26.44], [-3.99, 8.0, 26.67], [-7.67, 3.97, 6.94], [-7.67, 0.14, 6.94], [-8.44, 6.17, 7.6], [-10.79, 2.06, 7.53], [-0.09, 0.11, 7.88], [-0.09, 4.0, 7.88], [-6.13, 6.17, 7.98], [-8.52, 2.06, 8.01], [-9.75, 4.6, 8.95], [-9.75, 7.74, 8.95], [-6.79, 3.68, 9.73], [-6.79, 0.43, 9.74], [-11.32, 6.17, 10.43], [-9.23, 2.06, 10.47], [-8.61, 0.02, 10.77], [-8.61, 4.09, 10.77], [-7.98, 6.17, 10.94], [-5.81, 2.06, 11.14], [-10.33, 4.61, 11.97], [-10.33, 7.73, 11.97], [-7.46, 3.62, 12.58], [-7.46, 0.5, 12.58], [-8.67, 6.17, 13.44], [-10.79, 2.06, 13.49], [0.0, 0.0, 13.76], [0.0, 4.11, 13.76], [-6.38, 6.17, 14.03], [-8.5, 2.06, 14.08], [-9.71, 4.61, 14.94], [-9.71, 7.73, 14.94], [-6.84, 3.62, 15.55], [-6.84, 0.5, 15.55], [-11.36, 6.17, 16.41], [-9.24, 2.06, 16.46], [-8.59, 0.0, 16.73], [-8.59, 4.11, 16.73], [-7.93, 6.17, 17.0], [-5.81, 2.06, 17.05], [-10.33, 4.61, 17.91], [-10.33, 7.73, 17.91], [-7.46, 3.62, 18.52], [-7.46, 0.5, 18.52], [-8.67, 6.17, 19.38], [-10.79, 2.06, 19.43], [0.0, 0.0, 19.7], [0.0, 4.11, 19.7], [-6.38, 6.17, 19.97], [-8.5, 2.06, 20.02], [-9.71, 4.61, 20.88], [-9.71, 7.73, 20.88], [-6.87, 3.66, 21.48], [-6.89, 0.53, 21.45], [-11.34, 6.17, 22.31], [-9.21, 2.08, 22.51], [-8.6, 8.22, 22.68], [-8.58, 4.14, 22.7], [-7.97, 6.19, 22.98], [-5.82, 2.1, 22.96], [-10.29, 4.7, 23.89], [-10.48, 7.86, 23.68], [-7.41, 3.64, 24.5], [-7.39, 0.5, 24.4], [-8.63, 6.12, 25.45], [-11.01, 2.08, 25.36], [-11.42, 8.17, 25.6], [-11.37, 4.17, 25.63], [-6.37, 6.15, 25.81], [-8.66, 2.01, 25.79], [-9.53, 4.1, 26.69], [-9.49, 8.12, 26.29], [-0.55, 2.56, 48.29], [-9.34, 2.23, 49.06], [-0.84, 6.24, 46.71], [-1.8, 0.72, 46.61], [-0.83, 2.17, 44.38], [-9.42, 2.13, 44.38], [-8.46, 3.54, 42.11], [-1.79, 0.76, 42.11], [-0.83, 2.17, 39.84], [-9.42, 2.13, 39.84], [-0.83, 6.28, 37.58], [-1.79, 0.76, 37.58], [-0.83, 2.17, 35.31], [-9.42, 2.13, 35.31], [-0.83, 6.28, 33.05], [-1.79, 0.76, 33.05], [-0.88, 2.33, 30.89], [-9.51, 2.15, 30.89], [-0.45, 6.43, 28.58], [-1.44, 0.91, 28.51], [-4.37, 5.3, 48.29], [-1.71, 4.97, 49.06], [-4.66, 0.76, 46.71], [-5.62, 3.46, 46.61], [-4.64, 4.91, 44.38], [-1.79, 4.87, 44.38], [-0.83, 6.28, 42.11], [-5.61, 3.5, 42.11], [-4.64, 4.91, 39.84], [-1.79, 4.87, 39.84], [-4.64, 0.8, 37.58], [-5.61, 3.5, 37.58], [-4.64, 4.91, 35.31], [-1.79, 4.87, 35.31], [-4.64, 0.8, 33.05], [-5.61, 3.5, 33.05], [-4.78, 4.64, 30.52], [-1.87, 4.96, 30.61], [-4.29, 0.5, 28.69], [-6.03, 3.02, 28.48], [-8.18, 8.05, 48.29], [-5.52, 7.72, 49.06], [-8.47, 3.5, 46.71], [-9.44, 6.2, 46.61], [-8.46, 7.66, 44.38], [-5.61, 7.61, 44.38], [-4.64, 0.8, 42.11], [-9.42, 6.24, 42.11], [-8.46, 7.66, 39.84], [-5.61, 7.61, 39.84], [-8.46, 3.54, 37.58], [-9.42, 6.24, 37.58], [-8.46, 7.66, 35.31], [-5.61, 7.61, 35.31], [-8.46, 3.54, 33.05], [-9.42, 6.24, 33.05], [-8.27, 7.85, 31.06], [-5.48, 7.45, 30.83], [-8.78, 3.87, 28.84], [-9.14, 6.54, 28.83]], "largest_force_eV_per_A": 0.053}, "run_times": ["structure search with the learned potential PET-MAD and D3 (200 atoms): 340 s on 16 vCPUs (AMD EPYC).", "r²SCAN+rVV10 potentials and edges of a bulk crystal in our DFT code, 2 runs (2 to 20 atoms): 4 to 13 s each on 16 vCPUs (AMD EPYC).", "HSE06 band edges of a bulk crystal in our DFT code (20 atoms): 16 s on 60 vCPUs (AMD EPYC).", "HSE06 band edges of a bulk crystal in our DFT code (2 atoms): 9 s on 16 vCPUs (AMD EPYC).", "r²SCAN+rVV10 relaxation of a slab in our DFT code, 3 runs (60 to 200 atoms): 33 to 1,034 s each on 16 vCPUs (AMD EPYC).", "r²SCAN+rVV10 single point of a slab in our DFT code, 3 runs (60 to 200 atoms): 70 to 916 s each on 16 vCPUs (AMD EPYC, Intel Xeon)."]}